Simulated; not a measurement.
{"material": "Pm-3n Nb₃Te(100) on Pnma YScO₃(100)", "family": "metals on semiconductors and insulators", "design": {"substrate": "YScO3", "film": "Nb3Te", "fit": 1}, "method": "One abrupt interface between two stoichiometric slabs in vacuum, at 0 K, with the film strained to the substrate. Indices are on the axes of each space group's standard setting. Each crystal was relaxed beforehand in r²SCAN+rVV10 in VASP. The learned potential PET-MAD ranked its faces and endings, and with D3 chose the arrangement, and but for magnetic metals and some other magnets set the film's thinning and inner displacements and each slab's far face, which DFT holds as they are. r²SCAN+rVV10 in our DFT code (PAW, 480 eV, dipole correction) relaxed up to 6 Å on each side of the interface, and the same atoms of each slab alone, for up to three pairs of endings. The values are those of the pair with the highest work of separation less the cost of its two cuts, which is the potential's less what the bare slabs gain in DFT. Band edges are those of the unstrained bulk crystals in HSE06, plus any spin–orbit shift from r²SCAN in VASP, lined up by the atoms' potentials in each slab's middle, and followed to the interface along any field there.", "check_against_measurements": {"summary": "The barriers were compared with published measurements on 249 pairs, whatever face was measured and with a pair's two barriers related by its measured gap, and were 0.45 eV off for electrons and 0.53 for holes (root mean square), with the largest misses on wide gaps. Their differences between two substrates under one metal beat predicting none, though for electrons only narrowly without the gaps of over 5 eV, but those between two metals on one substrate didn't: they were 0.44 eV off against 0.38, though 70% of those measured at 0.2 eV or more had the right sign. The works were compared with those of 62 pairs, mostly from liquid drops on ceramics or glass and then raised by 28% (the median by which the solid metals' calculated surface energies exceed their liquids' measured surface tensions), and were 0.76 J/m² too high on average, most of all on nitrides, SiC and diamond, and their differences were worse than predicting none (1.04 against 0.54 J/m²). The dipole is unchecked. Where two metals' barriers were calculated to differ by 0.65 eV or more, the measured difference was typically a third of that, so a ranking of metals is the calculation's, and may not hold in real contacts. The 25 electron barriers that were calculated at 0.6 eV or less, with 1.5 eV or more for holes, were 0.5 eV too low on average. About a fifth of the library was added after this comparison: most of its magnets, ordered alloys and semimetals, every crystal of over 24 atoms, and those with Pr, Nd or a noble gas. Eleven electron barriers with those metals, seven of them Cr's, were then 0.77 eV off, or 0.43 without Cr on BN, which was 2.2 eV too low. Three more were stopped unfinished.", "properties": {"electron barrier": {"bar": "missed, with an error in a change of substrate of 0.63 eV, against a bar of 0.40 and 1.31 for predicting no change", "least_change_taken_as_resolved": "0.65 eV"}, "hole barrier": {"bar": "missed, with an error in a change of substrate of 0.80 eV, against a bar of 0.40 and 1.71 for predicting no change", "least_change_taken_as_resolved": "0.8 eV"}}, "failed": {"a barrier's change between two metals on one substrate": "an error of 0.44 eV, against a bar of 0.40 and 0.38 for predicting no change", "work of separation": "an error in a change of 1.04 J/m², against a bar of 0.45 and 0.54 for predicting no change"}}, "known_limit": "Against measurements of liquid metals on crystals with a gap, this method's works of separation did worse than predicting no change. They are those of ideal, clean faces, and can be many times the measured ones, above all on diamond, SiC and nitrides.", "warnings": ["Nothing tests how far the two crystals would react in time, or whether this interface could be grown. Other faces, endings or oxygen contents can give very different values."], "substrate": {"formula": "YScO3", "space_group": "Pnma", "lattice_lengths_A": [5.715, 7.888, 5.417], "face": "(100)", "cells_in_the_ending": 1, "outer_planes_before_relaxing": "O₂, YO at 0.8 Å, Sc₂ at 1.1 Å, YO at 1.4 Å", "on_the_relaxed_bare_face": "each element's outermost atom lies at a depth of 0.0 Å for O, 0.7 Å for Y and 0.9 Å for Sc", "hse06_gap_eV": 6.3, "r2scan_rvv10_gap_without_spin_orbit_coupling_eV": 5.03, "spin_orbit_coupling_included": true, "bare_ionisation_energy_eV": 7.09, "bare_electron_affinity_eV": 0.79}, "film": {"formula": "Nb3Te", "space_group": "Pm-3n", "lattice_lengths_A": [5.254, 5.254, 5.254], "face": "(100)", "cells_in_the_ending": 1, "outer_planes_before_relaxing": "Nb, Nb₂Te at 1.3 Å, Nb at 2.6 Å", "on_the_relaxed_bare_face": "each element's outermost atom lies at a depth of 0.0 Å for Nb and 1.0 Å for Te", "note": "The lattice lengths are the unstrained crystal's, and the bare levels the strained film's.", "bare_work_function_eV": 3.77}, "fit": "3 cells of Nb₃Te(100) on 2 of YScO₃(100), with [010] along [001], in 85.5 Å² and 200 atoms; the film is strained by +3.1% and +0.1% in the plane and −0.6% along its normal", "values": {"electron_barrier_eV": 2.02, "hole_barrier_eV": 4.28, "work_of_separation_J_per_m2": 1.7, "shortest_distance_across_A": 2.12, "interface_dipole_eV": 0.96}, "standard_errors": {"work_of_separation_J_per_m2": 0.01, "electron_barrier_eV": 0.11, "hole_barrier_eV": 0.11, "interface_dipole_eV": 0.16, "shortest_distance_across_A": 0.04}, "definitions": {"electron_barrier_eV": "The substrate's conduction edge less the Fermi level.", "hole_barrier_eV": "The Fermi level less the substrate's valence edge.", "work_of_separation_J_per_m2": "The energy to part the interface into two relaxed slabs, with the film still strained.", "shortest_distance_across_A": "The shortest distance between an atom of the substrate and one of the film.", "interface_dipole_eV": "How far joining raises the film's levels against the substrate's, from where a common vacuum level puts them.", "standard_errors": "Rough allowances for tied endings, a field in a slab, charge in r²SCAN's bands or a semimetal's gap on the k-mesh. They aren't statistical, and leave out the method's own error."}, "search": ["the learned potential PET-MAD, with D3's dispersion, relaxed 32 placings of 2 pairs of endings, and has a work of separation of 1.89 J/m² for this one", "YScO₃ ends, before relaxing and in one cell of its face, in O₂, YO at 0.8 Å, Sc₂ at 1.1 Å, YO at 1.4 Å", "Nb₃Te ends, before relaxing and in one cell of its face, in Nb, Nb₂Te at 1.3 Å, Nb at 2.6 Å"], "other_endings": ["in the same DFT with Nb₃Te ending in Nb₂Te, Nb at 1.3 Å, Nb₂Te at 2.6 Å, which ranks 0.03 J/m² behind: electron barrier 1.80 eV, hole barrier 4.50 eV, dipole +1.27 eV and work of separation 1.71 J/m², with a bare work function of 3.86 eV for Nb₃Te and Nb–O nearest across (its joined cell's furthest atom, of Y, moved 0.33 Å)", "another pair of endings ties with the first, in this ranking or in the potential's alone, so its values could have come first"], "bonding": "shortest distance across 2.12 Å (Nb–O, the film's atom first); contacts within 1.17 times their covalent radii and 0.7 Å of both atoms' shortest: Nb–O 10.5 per nm² at 2.12–2.51 Å, Nb–Sc 3.5 per nm² at 2.75–3.53 Å, Te–Y 2.3 per nm² at 3.19–3.60 Å, Nb–Y 1.2 per nm² at 3.85 Å", "structure": {"cell_A": [[5.417, 0.0, 0.0], [0.0, 15.777, 0.0], [0.0, 0.0, 46.08]], "symbols": "O O Y O Sc Sc O Y O O O O Y O Sc Sc O Y O O O O Y O Sc Sc O Y O O O O Y O Sc Sc O Y O O O O Y O Sc Sc O Y O O O O Y O Sc Sc O Y O O O O Y O Sc Sc O Y O O O O Y O Sc Sc O Y O O O O Y O Sc Sc O Y O O O O Y O Sc Sc O Y O O O O Y O Sc Sc O Y O O O O Y O Sc Sc O Y O O O O Y O Sc Sc O Y O O O O Y O Sc Sc O Y O O Nb Nb Te Nb Nb Nb Te Nb Nb Nb Te Nb Nb Nb Te Nb Nb Nb Te Nb Nb Nb Te Nb Nb Nb Te Nb Nb Nb Te Nb Nb Nb Te Nb Nb Nb Te Nb Nb Nb Te Nb Nb Nb Te Nb Nb Nb Te Nb Nb Nb Te Nb Nb Nb Te Nb", "substrate_atoms": 140, "positions_from_the_learned_potential_A": [[3.43, 3.81, 7.1], [3.43, 0.14, 7.1], [2.8, 5.92, 7.78], [0.57, 1.97, 7.55], [5.25, 0.12, 7.96], [5.25, 3.83, 7.96], [4.91, 5.92, 8.11], [2.65, 1.98, 8.11], [1.57, 4.49, 9.06], [1.57, 7.35, 9.06], [4.4, 3.44, 9.7], [4.4, 0.51, 9.71], [0.15, 5.92, 10.37], [1.99, 1.97, 10.38], [2.67, 0.02, 10.74], [2.67, 3.92, 10.74], [3.39, 5.92, 10.99], [5.3, 1.97, 11.13], [1.04, 4.48, 11.89], [1.05, 7.35, 11.89], [3.73, 3.41, 12.5], [3.73, 0.53, 12.5], [2.61, 5.92, 13.24], [0.7, 1.97, 13.28], [0.0, 0.0, 13.6], [0.0, 3.94, 13.6], [4.71, 5.92, 13.93], [2.81, 1.97, 13.96], [1.68, 4.48, 14.7], [1.68, 7.36, 14.7], [4.39, 3.41, 15.36], [4.39, 0.53, 15.36], [0.1, 5.92, 16.09], [2.01, 1.97, 16.13], [2.71, 0.0, 16.46], [2.71, 3.94, 16.46], [3.41, 5.92, 16.78], [5.31, 1.97, 16.82], [1.03, 4.48, 17.56], [1.03, 7.36, 17.56], [3.73, 3.41, 18.21], [3.73, 0.53, 18.21], [2.61, 5.92, 18.95], [0.7, 1.97, 18.99], [0.0, 0.0, 19.32], [0.0, 3.94, 19.32], [4.71, 5.92, 19.64], [2.81, 1.97, 19.68], [1.68, 4.48, 20.42], [1.68, 7.36, 20.42], [4.37, 3.4, 21.04], [4.36, 0.48, 21.07], [0.11, 5.99, 21.73], [2.02, 1.97, 21.84], [2.68, 15.77, 22.15], [2.72, 3.97, 22.11], [3.45, 5.92, 22.56], [5.31, 1.92, 22.39], [1.02, 4.56, 23.15], [1.05, 7.34, 23.31], [3.64, 3.35, 23.85], [3.65, 0.44, 24.0], [2.5, 5.84, 24.69], [0.57, 2.0, 24.52], [5.4, 0.1, 25.02], [5.32, 4.02, 24.69], [4.55, 5.79, 25.4], [2.63, 2.0, 25.33], [1.66, 4.13, 25.81], [1.55, 7.26, 26.21], [3.43, 11.7, 7.1], [3.43, 8.03, 7.1], [2.8, 13.81, 7.78], [0.57, 9.86, 7.55], [5.25, 8.0, 7.96], [5.25, 11.72, 7.96], [4.91, 13.81, 8.11], [2.65, 9.86, 8.11], [1.57, 12.38, 9.06], [1.57, 15.23, 9.06], [4.4, 11.32, 9.7], [4.4, 8.39, 9.71], [0.15, 13.81, 10.37], [1.99, 9.86, 10.38], [2.67, 7.91, 10.74], [2.67, 11.81, 10.74], [3.39, 13.81, 10.99], [5.3, 9.86, 11.13], [1.04, 12.37, 11.89], [1.05, 15.24, 11.89], [3.73, 11.3, 12.5], [3.73, 8.42, 12.5], [2.61, 13.8, 13.24], [0.7, 9.86, 13.28], [0.0, 7.89, 13.6], [0.0, 11.83, 13.6], [4.71, 13.8, 13.93], [2.81, 9.86, 13.96], [1.68, 12.36, 14.7], [1.68, 15.24, 14.7], [4.39, 11.3, 15.36], [4.39, 8.42, 15.36], [0.1, 13.8, 16.09], [2.01, 9.86, 16.13], [2.71, 7.89, 16.46], [2.71, 11.83, 16.46], [3.41, 13.8, 16.78], [5.31, 9.86, 16.82], [1.03, 12.36, 17.56], [1.03, 15.24, 17.56], [3.73, 11.3, 18.21], [3.73, 8.42, 18.21], [2.61, 13.8, 18.95], [0.7, 9.86, 18.99], [0.0, 7.89, 19.32], [0.0, 11.83, 19.32], [4.71, 13.8, 19.64], [2.81, 9.86, 19.68], [1.68, 12.36, 20.42], [1.68, 15.24, 20.42], [4.42, 11.32, 21.14], [4.43, 8.41, 21.14], [0.1, 13.75, 21.82], [2.03, 9.86, 21.92], [2.73, 7.88, 22.19], [2.71, 11.84, 22.19], [3.4, 13.8, 22.52], [5.34, 9.91, 22.62], [1.05, 12.29, 23.34], [1.0, 15.23, 23.29], [3.82, 11.37, 23.99], [3.72, 8.44, 23.98], [2.69, 13.94, 24.65], [0.66, 9.79, 24.97], [5.31, 7.6, 24.95], [0.07, 11.87, 25.21], [4.81, 13.87, 25.37], [2.86, 9.97, 25.36], [1.83, 12.43, 26.12], [1.76, 15.6, 26.09], [1.81, 1.0, 38.6], [4.62, 1.01, 38.6], [3.23, 14.15, 38.98], [0.52, 14.15, 37.64], [3.22, 15.47, 36.26], [3.22, 12.84, 36.25], [0.51, 1.01, 36.13], [0.51, 14.16, 34.95], [1.87, 1.01, 33.62], [4.57, 1.01, 33.62], [3.22, 14.16, 33.62], [0.51, 14.16, 32.35], [3.23, 15.47, 31.04], [3.23, 12.84, 31.04], [0.54, 1.01, 31.01], [0.57, 14.15, 29.78], [1.73, 0.85, 28.24], [4.52, 1.05, 28.51], [3.38, 14.14, 28.47], [0.62, 14.05, 27.22], [1.81, 11.52, 38.6], [4.62, 11.53, 38.6], [3.23, 8.89, 38.98], [0.52, 8.89, 37.64], [3.22, 10.22, 36.26], [3.22, 7.58, 36.25], [0.51, 11.53, 36.13], [0.51, 8.9, 34.95], [1.87, 11.53, 33.62], [4.57, 11.53, 33.62], [3.22, 8.9, 33.62], [0.5, 8.89, 32.33], [3.22, 10.21, 31.0], [3.22, 7.58, 30.99], [0.54, 11.53, 31.02], [0.51, 8.91, 29.74], [1.76, 11.63, 28.23], [4.56, 11.5, 28.52], [3.25, 8.96, 28.37], [0.48, 9.02, 27.22], [1.81, 6.26, 38.6], [4.62, 6.27, 38.6], [3.23, 3.63, 38.98], [0.52, 3.63, 37.64], [3.22, 4.96, 36.26], [3.22, 2.32, 36.25], [0.51, 6.27, 36.13], [0.51, 3.64, 34.95], [1.87, 6.27, 33.62], [4.57, 6.27, 33.62], [3.22, 3.64, 33.62], [0.5, 3.64, 32.35], [3.23, 4.96, 31.02], [3.23, 2.32, 31.01], [0.53, 6.27, 31.01], [0.55, 3.64, 29.74], [1.67, 6.43, 28.28], [4.51, 6.26, 28.5], [3.17, 3.63, 28.43], [0.33, 3.5, 27.33]], "relaxed_positions_A": [[3.43, 3.81, 7.1], [3.43, 0.14, 7.1], [2.8, 5.92, 7.78], [0.57, 1.97, 7.55], [5.25, 0.12, 7.96], [5.25, 3.83, 7.96], [4.91, 5.92, 8.11], [2.65, 1.98, 8.11], [1.57, 4.49, 9.06], [1.57, 7.35, 9.06], [4.4, 3.44, 9.7], [4.4, 0.51, 9.71], [0.15, 5.92, 10.37], [1.99, 1.97, 10.38], [2.67, 0.02, 10.74], [2.67, 3.92, 10.74], [3.39, 5.92, 10.99], [5.3, 1.97, 11.13], [1.04, 4.48, 11.89], [1.05, 7.35, 11.89], [3.73, 3.41, 12.5], [3.73, 0.53, 12.5], [2.61, 5.92, 13.24], [0.7, 1.97, 13.28], [0.0, 0.0, 13.6], [0.0, 3.94, 13.6], [4.71, 5.92, 13.93], [2.81, 1.97, 13.96], [1.68, 4.48, 14.7], [1.68, 7.36, 14.7], [4.39, 3.41, 15.36], [4.39, 0.53, 15.36], [0.1, 5.92, 16.09], [2.01, 1.97, 16.13], [2.71, 0.0, 16.46], [2.71, 3.94, 16.46], [3.41, 5.92, 16.78], [5.31, 1.97, 16.82], [1.03, 4.48, 17.56], [1.03, 7.36, 17.56], [3.73, 3.41, 18.21], [3.73, 0.53, 18.21], [2.61, 5.92, 18.95], [0.7, 1.97, 18.99], [0.0, 0.0, 19.32], [0.0, 3.94, 19.32], [4.71, 5.92, 19.64], [2.81, 1.97, 19.68], [1.68, 4.48, 20.42], [1.68, 7.36, 20.42], [4.36, 3.38, 21.0], [4.35, 0.49, 21.04], [0.11, 5.99, 21.76], [2.0, 1.96, 21.82], [2.67, 15.77, 22.17], [2.72, 3.96, 22.13], [3.42, 5.93, 22.5], [5.29, 1.92, 22.42], [1.02, 4.54, 23.14], [1.05, 7.38, 23.28], [3.71, 3.28, 23.79], [3.69, 0.42, 23.98], [2.49, 5.87, 24.72], [0.62, 1.97, 24.51], [5.44, 0.1, 25.05], [5.34, 4.0, 24.72], [4.59, 5.82, 25.18], [2.65, 1.99, 25.33], [1.7, 4.09, 25.75], [1.6, 7.32, 26.19], [3.43, 11.7, 7.1], [3.43, 8.03, 7.1], [2.8, 13.81, 7.78], [0.57, 9.86, 7.55], [5.25, 8.0, 7.96], [5.25, 11.72, 7.96], [4.91, 13.81, 8.11], [2.65, 9.86, 8.11], [1.57, 12.38, 9.06], [1.57, 15.23, 9.06], [4.4, 11.32, 9.7], [4.4, 8.39, 9.71], [0.15, 13.81, 10.37], [1.99, 9.86, 10.38], [2.67, 7.91, 10.74], [2.67, 11.81, 10.74], [3.39, 13.81, 10.99], [5.3, 9.86, 11.13], [1.04, 12.37, 11.89], [1.05, 15.24, 11.89], [3.73, 11.3, 12.5], [3.73, 8.42, 12.5], [2.61, 13.8, 13.24], [0.7, 9.86, 13.28], [0.0, 7.89, 13.6], [0.0, 11.83, 13.6], [4.71, 13.8, 13.93], [2.81, 9.86, 13.96], [1.68, 12.36, 14.7], [1.68, 15.24, 14.7], [4.39, 11.3, 15.36], [4.39, 8.42, 15.36], [0.1, 13.8, 16.09], [2.01, 9.86, 16.13], [2.71, 7.89, 16.46], [2.71, 11.83, 16.46], [3.41, 13.8, 16.78], [5.31, 9.86, 16.82], [1.03, 12.36, 17.56], [1.03, 15.24, 17.56], [3.73, 11.3, 18.21], [3.73, 8.42, 18.21], [2.61, 13.8, 18.95], [0.7, 9.86, 18.99], [0.0, 7.89, 19.32], [0.0, 11.83, 19.32], [4.71, 13.8, 19.64], [2.81, 9.86, 19.68], [1.68, 12.36, 20.42], [1.68, 15.24, 20.42], [4.41, 11.31, 21.11], [4.43, 8.43, 21.11], [0.1, 13.74, 21.83], [2.03, 9.86, 21.89], [2.75, 7.89, 22.19], [2.72, 11.83, 22.21], [3.4, 13.79, 22.51], [5.34, 9.92, 22.65], [1.02, 12.25, 23.32], [1.01, 15.21, 23.28], [3.82, 11.38, 24.01], [3.75, 8.49, 23.94], [2.76, 13.94, 24.68], [0.68, 9.81, 24.96], [5.33, 7.65, 24.95], [0.1, 11.87, 25.22], [4.85, 13.88, 25.41], [2.85, 9.96, 25.37], [1.86, 12.42, 26.12], [1.82, 15.58, 26.08], [1.84, 1.05, 38.67], [4.65, 1.06, 38.66], [3.25, 14.2, 39.04], [0.55, 14.2, 37.71], [3.25, 15.53, 36.32], [3.25, 12.89, 36.32], [0.54, 1.06, 36.19], [0.54, 14.21, 35.02], [1.9, 1.06, 33.69], [4.6, 1.06, 33.69], [3.25, 14.21, 33.69], [0.54, 14.22, 32.41], [3.25, 15.52, 31.08], [3.24, 12.88, 31.08], [0.58, 1.05, 31.06], [0.58, 14.17, 29.83], [1.78, 0.86, 28.28], [4.6, 1.11, 28.54], [3.42, 14.18, 28.51], [0.7, 14.06, 27.24], [1.84, 11.57, 38.67], [4.65, 11.58, 38.66], [3.25, 8.94, 39.04], [0.55, 8.95, 37.71], [3.25, 10.27, 36.32], [3.25, 7.63, 36.32], [0.54, 11.58, 36.19], [0.54, 8.95, 35.02], [1.9, 11.58, 33.69], [4.6, 11.58, 33.69], [3.25, 8.95, 33.69], [0.54, 8.94, 32.41], [3.24, 10.26, 31.06], [3.24, 7.64, 31.05], [0.59, 11.58, 31.09], [0.51, 8.98, 29.82], [1.8, 11.67, 28.27], [4.62, 11.54, 28.61], [3.27, 9.0, 28.39], [0.52, 8.94, 27.3], [1.84, 6.31, 38.67], [4.65, 6.32, 38.66], [3.25, 3.68, 39.04], [0.55, 3.69, 37.71], [3.25, 5.01, 36.32], [3.25, 2.37, 36.32], [0.54, 6.32, 36.19], [0.54, 3.69, 35.02], [1.9, 6.32, 33.69], [4.6, 6.32, 33.69], [3.25, 3.69, 33.69], [0.55, 3.67, 32.42], [3.26, 5.0, 31.07], [3.25, 2.37, 31.06], [0.6, 6.34, 31.1], [0.49, 3.69, 29.86], [1.73, 6.45, 28.39], [4.6, 6.36, 28.63], [3.27, 3.74, 28.41], [0.52, 3.51, 27.42]], "largest_force_eV_per_A": 0.03}, "run_times": ["structure search with the learned potential PET-MAD and D3 (200 atoms): 380 s on 16 vCPUs (AMD EPYC).", "r²SCAN+rVV10 potentials and edges of a bulk crystal in our DFT code (20 atoms): 13 s on 16 vCPUs (AMD EPYC).", "HSE06 band edges of a bulk crystal in our DFT code (20 atoms): 14 s on 60 vCPUs (AMD EPYC).", "r²SCAN+rVV10 relaxation of a slab in our DFT code, 5 runs (60 to 200 atoms): 95 to 2,879 s each on 16 vCPUs (AMD EPYC, Intel Xeon).", "r²SCAN+rVV10 single point of a slab in our DFT code, 5 runs (60 to 200 atoms): 53 to 964 s each on 16 vCPUs (AMD EPYC, Intel Xeon)."]}